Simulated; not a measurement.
{"material": "P2₁/c TaON(11-1) on Fm-3m RbCl(100)", "family": "junctions of semiconductors and insulators", "design": {"substrate": "RbCl", "film": "TaON", "fit": 1}, "method": "One abrupt interface between two stoichiometric slabs in vacuum, at 0 K, with the film strained to the substrate. Indices are on the axes of each space group's standard setting. Each crystal was relaxed beforehand in r²SCAN+rVV10 in VASP. The learned potential PET-MAD ranked its faces and endings, and with D3 chose the arrangement, and but for magnetic metals and some other magnets set the film's thinning and inner displacements and each slab's far face, which DFT holds as they are. r²SCAN+rVV10 in our DFT code (PAW, 480 eV, dipole correction) relaxed up to 6 Å on each side of the interface, and the same atoms of each slab alone, for up to three pairs of endings. The values are those of the pair with the highest work of separation less the cost of its two cuts, which is the potential's less what the bare slabs gain in DFT. Band edges are those of the unstrained bulk crystals in HSE06, plus any spin–orbit shift from r²SCAN in VASP, lined up by the atoms' potentials in each slab's middle, and followed to the interface along any field there.", "check_against_measurements": {"summary": "The valence offsets were compared with published measurements on 103 pairs, whatever face was measured, and the conduction offsets on 40, many of them derived from measured gaps. They were 0.91 and 0.93 eV off (root mean square). Half of the valence offsets were within 0.38 eV, but 19 missed by over 1 eV, and the worst by 3.9 eV. Sorted afterwards, those with a face that is said to be made neutral by a partly filled plane, or with a warning of a field, did no better than predicting no change, and those with a gap of over 6 eV were about 1.2 eV off. The work and the dipole are unchecked. About a fifth of the library was added after this comparison: most of its magnets, ordered alloys and semimetals, every crystal of over 24 atoms, and those with Pr, Nd or a noble gas.", "properties": {"valence offset": {"bar": "missed, with a mean error in a change of 0.92 eV, against a bar of 0.35 and 1.76 for predicting no change", "least_change_taken_as_resolved": "0.95 eV"}, "conduction offset": {"bar": "missed, with a mean error in a change of 0.70 eV, against a bar of 0.35 and 1.42 for predicting no change", "least_change_taken_as_resolved": "0.95 eV"}}}, "known_limit": "Our DFT code often warns that a k-mesh, which is shifted off Γ, lacks the crystal's symmetry. For 107 bulk crystals with that warning, the HSE06 gaps were within 0.1 eV of VASP's. Its effect on the slabs is untested.", "warnings": ["Nothing tests how far the two crystals would react in time, or whether this interface could be grown. Other faces, endings or oxygen contents can give very different values."], "substrate": {"formula": "RbCl", "space_group": "Fm-3m", "lattice_lengths_A": [6.553, 6.553, 6.553], "face": "(100)", "cells_in_the_ending": 1, "outer_planes_before_relaxing": "RbCl, RbCl at 3.3 Å", "on_the_relaxed_bare_face": "each element's outermost atom lies at a depth of 0.0 Å for Rb and 0.0 Å for Cl", "hse06_gap_eV": 6.29, "r2scan_rvv10_gap_without_spin_orbit_coupling_eV": 5.52, "spin_orbit_coupling_included": true, "bare_ionisation_energy_eV": 6.93, "bare_electron_affinity_eV": 0.64}, "film": {"formula": "TaON", "space_group": "P2_1/c", "lattice_lengths_A": [4.957, 5.031, 5.174], "face": "(11-1)", "cells_in_the_ending": 1, "outer_planes_before_relaxing": "O, N₂ at 0.4 Å, Ta₂O at 1.0 Å, Ta₂O at 1.4 Å", "on_the_relaxed_bare_face": "each element's outermost atom lies at a depth of 0.0 Å for O, 0.3 Å for N and 0.7 Å for Ta", "note": "The lattice lengths are the unstrained crystal's, and the bare levels the strained film's.", "hse06_gap_eV": 3.08, "r2scan_rvv10_gap_without_spin_orbit_coupling_eV": 2.31, "spin_orbit_coupling_included": true, "bare_ionisation_energy_eV": 7.24, "bare_electron_affinity_eV": 4.16}, "fit": "2 cells of TaON(11-1) on 4 of RbCl(100), with [101] along [001], in 85.9 Å² and 192 atoms; the film is strained by +3.8% and −0.3% in the plane and −1.0% along its normal", "values": {"valence_offset_eV": 1.18, "conduction_offset_eV": -2.03, "work_of_separation_J_per_m2": 0.41, "shortest_distance_across_A": 2.74, "interface_dipole_eV": 1.48, "alignment": "straddling (type I), with the lower conduction edge in TaON and the higher valence edge in TaON"}, "standard_errors": {}, "definitions": {"valence_offset_eV": "The film's valence edge less the substrate's.", "conduction_offset_eV": "The film's conduction edge less the substrate's.", "work_of_separation_J_per_m2": "The energy to part the interface into two relaxed slabs, with the film still strained.", "shortest_distance_across_A": "The shortest distance between an atom of the substrate and one of the film.", "interface_dipole_eV": "How far joining raises the film's levels against the substrate's, from where a common vacuum level puts them."}, "search": ["the learned potential PET-MAD, with D3's dispersion, relaxed 32 placings, and has a work of separation of 0.41 J/m² for this one", "RbCl ends, before relaxing and in one cell of its face, in RbCl, RbCl at 3.3 Å", "TaON ends, before relaxing and in one cell of its face, in O, N₂ at 0.4 Å, Ta₂O at 1.0 Å, Ta₂O at 1.4 Å"], "other_endings": [], "bonding": "shortest distance across 2.74 Å (Ta–Cl, the film's atom first); contacts within 1.17 times their covalent radii and 0.7 Å of both atoms' shortest: Ta–Cl 2.3 per nm² at 2.74–2.81 Å, O–Rb 3.5 per nm² at 2.77–2.81 Å, N–Rb 2.3 per nm² at 3.15–3.30 Å, Ta–Rb 1.2 per nm² at 3.65 Å", "structure": {"cell_A": [[4.634, 4.634, 0.0], [-9.268, 9.268, 0.0], [0.0, 0.0, 50.4]], "symbols": "Rb Cl Rb Cl Rb Cl Rb Cl Rb Cl Rb Cl Rb Cl Rb Cl Rb Cl Rb Cl Rb Cl Rb Cl Rb Cl Rb Cl Rb Cl Rb Cl Rb Cl Rb Cl Rb Cl Rb Cl Rb Cl Rb Cl Rb Cl Rb Cl O N N Ta O Ta Ta O Ta N N O O N N Ta O Ta Ta O Ta N N O O N N Ta O Ta Ta O Ta N N O O N N Ta O Ta Ta O Ta N N O O N N Ta O Ta Ta O Ta N N O O N N Ta O Ta Ta O Ta N N O O N N Ta O Ta Ta O Ta N N O O N N Ta O Ta Ta O Ta N N O O N N Ta O Ta Ta O Ta N N O O N N Ta O Ta Ta O Ta N N O O N N Ta O Ta Ta O Ta N N O O N N Ta O Ta Ta O Ta N N O", "substrate_atoms": 48, "positions_from_the_learned_potential_A": [[-2.32, 6.95, 7.18], [-0.0, 9.27, 7.18], [-4.63, 4.64, 10.44], [-2.31, 6.96, 10.43], [-2.32, 6.95, 13.72], [-4.63, 4.63, 13.72], [-4.63, 4.63, 17.0], [-2.32, 6.95, 17.0], [-2.2, 7.03, 20.36], [-4.59, 4.77, 20.31], [-4.36, 5.05, 23.63], [-1.8, 7.25, 23.94], [-6.95, 6.95, 7.18], [-4.64, 9.27, 7.18], [-4.63, 9.28, 10.44], [-6.95, 6.96, 10.43], [-2.32, 11.58, 13.72], [-4.63, 9.27, 13.72], [-4.63, 9.27, 17.0], [-2.32, 11.58, 17.0], [-2.45, 11.49, 20.35], [-4.7, 9.11, 20.32], [-5.02, 8.87, 23.6], [-2.7, 11.0, 23.74], [2.31, 2.32, 7.18], [4.63, 4.64, 7.18], [-9.26, 9.28, 10.44], [2.32, 2.32, 10.43], [2.32, 2.32, 13.72], [0.0, 0.0, 13.72], [0.0, 0.0, 17.0], [2.32, 2.32, 17.0], [-7.0, 11.5, 20.28], [4.56, 4.57, 20.28], [4.23, 4.65, 23.54], [-7.06, 11.33, 23.48], [-2.32, 2.32, 7.18], [-0.0, 4.64, 7.18], [0.01, 4.64, 10.44], [-2.31, 2.32, 10.43], [2.32, 6.95, 13.72], [0.0, 4.63, 13.72], [0.0, 4.63, 17.0], [2.32, 6.95, 17.0], [-2.24, 2.44, 20.22], [0.09, 4.73, 20.15], [0.29, 4.93, 23.3], [-2.16, 2.77, 23.36], [-4.76, 9.65, 43.22], [-7.49, 8.11, 42.87], [-1.92, 9.2, 42.87], [-3.28, 10.66, 42.49], [-5.27, 12.29, 42.56], [-1.95, 7.14, 42.21], [-4.81, 5.35, 41.91], [-4.08, 7.38, 42.1], [-5.79, 8.59, 41.88], [-7.04, 10.29, 41.49], [-6.3, 6.59, 41.23], [-4.13, 10.04, 40.89], [-1.96, 6.8, 40.31], [-4.37, 5.37, 39.9], [-5.95, 8.67, 39.74], [-0.34, 8.05, 39.46], [-2.04, 9.29, 39.23], [-5.91, 6.7, 39.2], [-4.11, 9.48, 38.98], [-3.35, 11.51, 38.88], [-2.71, 5.71, 38.7], [-4.05, 7.49, 38.47], [-5.65, 10.73, 38.26], [-8.13, 9.33, 37.92], [-5.89, 6.29, 37.23], [-3.72, 9.53, 36.88], [-3.01, 5.8, 36.68], [-4.35, 7.58, 36.44], [-6.01, 8.78, 36.19], [-5.23, 10.77, 36.15], [-8.12, 8.97, 35.96], [-0.39, 8.63, 35.92], [-2.05, 9.83, 35.68], [-3.39, 11.61, 35.43], [-2.69, 7.89, 35.24], [-5.14, 6.49, 34.89], [-5.22, 10.4, 34.2], [-7.68, 9.01, 33.85], [-2.34, 9.91, 33.65], [-3.68, 11.7, 33.4], [-3.02, 5.95, 33.16], [-2.24, 7.93, 33.12], [-5.13, 6.13, 32.93], [-4.35, 8.11, 32.89], [-6.01, 9.31, 32.64], [-0.4, 8.77, 32.4], [-6.65, 7.36, 32.2], [-4.47, 10.6, 31.85], [-2.23, 7.56, 31.16], [-4.71, 6.17, 30.79], [-6.3, 9.39, 30.61], [-0.7, 8.86, 30.36], [-2.37, 10.02, 30.16], [-6.25, 7.4, 30.07], [-4.44, 10.21, 29.88], [-3.69, 12.23, 29.88], [-3.04, 6.53, 29.59], [-4.38, 8.23, 29.32], [-6.0, 11.51, 29.2], [-1.44, 7.79, 28.71], [-6.3, 6.95, 28.14], [-4.1, 10.37, 27.83], [-3.29, 6.59, 27.54], [-4.54, 8.34, 27.23], [-6.29, 9.59, 26.85], [-5.61, 11.55, 27.2], [-1.44, 7.4, 26.75], [-0.33, 9.15, 26.34], [-2.53, 10.97, 26.48], [-3.9, 12.41, 26.22], [-2.87, 8.88, 26.28], [-5.53, 7.28, 25.86], [-2.45, 2.69, 43.22], [-0.54, 5.79, 42.87], [0.4, 2.25, 42.87], [-0.96, 3.71, 42.49], [-2.95, 5.34, 42.56], [-8.9, 9.46, 42.21], [2.14, 3.03, 41.91], [2.87, 5.06, 42.1], [1.16, 6.28, 41.88], [-0.09, 7.98, 41.49], [0.65, 4.27, 41.23], [-1.81, 3.09, 40.89], [-8.91, 9.12, 40.31], [2.58, 3.05, 39.9], [1.0, 6.35, 39.74], [-7.29, 10.37, 39.46], [0.27, 2.34, 39.23], [1.04, 4.38, 39.2], [-1.79, 2.53, 38.98], [-1.03, 4.56, 38.88], [-5.02, 12.66, 38.7], [2.9, 5.17, 38.47], [-3.33, 3.78, 38.26], [-1.18, 7.01, 37.92], [1.06, 3.98, 37.23], [-1.4, 2.58, 36.88], [-5.32, 12.75, 36.68], [2.6, 5.27, 36.44], [0.94, 6.47, 36.19], [-2.92, 3.82, 36.15], [-1.17, 6.65, 35.96], [-7.34, 10.95, 35.92], [0.27, 2.88, 35.68], [-1.07, 4.66, 35.43], [-0.37, 0.93, 35.24], [1.81, 4.17, 34.89], [-2.9, 3.45, 34.2], [-0.73, 6.69, 33.85], [-0.02, 2.96, 33.65], [-1.37, 4.74, 33.4], [-5.34, 12.9, 33.16], [0.07, 0.98, 33.12], [1.82, 3.81, 32.93], [2.6, 5.79, 32.89], [0.94, 6.99, 32.64], [-7.35, 11.09, 32.4], [0.3, 5.05, 32.2], [-2.15, 3.65, 31.85], [0.08, 0.61, 31.16], [2.23, 3.84, 30.84], [0.63, 7.09, 30.62], [1.6, 1.91, 30.4], [-0.07, 3.06, 30.21], [0.69, 5.1, 30.12], [-2.14, 3.23, 29.89], [-1.37, 5.29, 29.84], [3.87, 4.19, 29.66], [2.52, 5.89, 29.38], [-3.66, 4.57, 29.16], [-8.42, 10.06, 28.82], [0.73, 4.54, 28.22], [-1.72, 3.27, 27.87], [3.6, 4.28, 27.65], [2.32, 5.93, 27.24], [0.65, 7.12, 27.04], [-3.2, 4.55, 27.17], [-8.46, 9.77, 26.93], [1.7, 2.37, 26.77], [-0.11, 3.78, 26.67], [-1.45, 5.27, 26.26], [-0.59, 1.73, 26.19], [1.35, 4.87, 25.86]], "relaxed_positions_A": [[-2.32, 6.95, 7.18], [-0.0, 9.27, 7.18], [-4.63, 4.64, 10.44], [-2.31, 6.96, 10.43], [-2.32, 6.95, 13.72], [-4.63, 4.63, 13.72], [-4.63, 4.63, 17.0], [-2.32, 6.95, 17.0], [-2.21, 7.03, 20.35], [-4.6, 4.78, 20.3], [-4.36, 5.08, 23.61], [-1.79, 7.26, 23.97], [-6.95, 6.95, 7.18], [-4.64, 9.27, 7.18], [-4.63, 9.28, 10.44], [-6.95, 6.96, 10.43], [-2.32, 11.58, 13.72], [-4.63, 9.27, 13.72], [-4.63, 9.27, 17.0], [-2.32, 11.58, 17.0], [-2.48, 11.49, 20.33], [-4.72, 9.11, 20.32], [-5.05, 8.87, 23.6], [-2.72, 10.99, 23.74], [2.31, 2.32, 7.18], [4.63, 4.64, 7.18], [-9.26, 9.28, 10.44], [2.32, 2.32, 10.43], [2.32, 2.32, 13.72], [0.0, 0.0, 13.72], [0.0, 0.0, 17.0], [2.32, 2.32, 17.0], [-7.02, 11.49, 20.27], [4.54, 4.57, 20.28], [4.16, 4.63, 23.55], [-7.11, 11.29, 23.48], [-2.32, 2.32, 7.18], [-0.0, 4.64, 7.18], [0.01, 4.64, 10.44], [-2.31, 2.32, 10.43], [2.32, 6.95, 13.72], [0.0, 4.63, 13.72], [0.0, 4.63, 17.0], [2.32, 6.95, 17.0], [-2.25, 2.44, 20.19], [0.09, 4.74, 20.15], [0.27, 4.93, 23.31], [-2.2, 2.78, 23.31], [-4.75, 9.64, 43.22], [-7.48, 8.11, 42.87], [-1.91, 9.2, 42.87], [-3.27, 10.66, 42.49], [-5.26, 12.29, 42.56], [-1.94, 7.14, 42.21], [-4.8, 5.35, 41.91], [-4.07, 7.38, 42.1], [-5.78, 8.59, 41.88], [-7.03, 10.29, 41.49], [-6.29, 6.59, 41.23], [-4.12, 10.04, 40.89], [-1.95, 6.8, 40.31], [-4.36, 5.37, 39.9], [-5.94, 8.67, 39.74], [-0.33, 8.05, 39.46], [-2.03, 9.29, 39.23], [-5.9, 6.7, 39.2], [-4.1, 9.48, 38.98], [-3.34, 11.51, 38.88], [-2.7, 5.71, 38.7], [-4.04, 7.49, 38.47], [-5.64, 10.73, 38.26], [-8.12, 9.33, 37.92], [-5.88, 6.29, 37.23], [-3.71, 9.53, 36.88], [-3.0, 5.8, 36.68], [-4.34, 7.58, 36.44], [-6.0, 8.78, 36.19], [-5.22, 10.77, 36.15], [-8.11, 8.97, 35.96], [-0.38, 8.63, 35.92], [-2.04, 9.83, 35.68], [-3.38, 11.61, 35.43], [-2.68, 7.88, 35.24], [-5.13, 6.49, 34.89], [-5.21, 10.4, 34.2], [-7.67, 9.01, 33.85], [-2.32, 9.91, 33.65], [-3.67, 11.7, 33.4], [-3.01, 5.94, 33.16], [-2.23, 7.93, 33.12], [-5.12, 6.13, 32.93], [-4.34, 8.11, 32.89], [-6.0, 9.31, 32.64], [-0.39, 8.77, 32.4], [-6.64, 7.36, 32.2], [-4.46, 10.6, 31.85], [-2.22, 7.56, 31.16], [-4.69, 6.17, 30.79], [-6.29, 9.4, 30.6], [-0.69, 8.85, 30.36], [-2.36, 10.03, 30.16], [-6.24, 7.41, 30.07], [-4.43, 10.21, 29.87], [-3.69, 12.24, 29.88], [-3.02, 6.53, 29.58], [-4.37, 8.23, 29.33], [-5.99, 11.51, 29.2], [-1.44, 7.79, 28.73], [-6.29, 6.97, 28.14], [-4.09, 10.36, 27.83], [-3.29, 6.59, 27.53], [-4.53, 8.32, 27.24], [-6.3, 9.59, 26.88], [-5.61, 11.55, 27.21], [-1.43, 7.4, 26.75], [-0.29, 9.13, 26.3], [-2.52, 10.97, 26.47], [-3.9, 12.4, 26.23], [-2.84, 8.88, 26.31], [-5.51, 7.29, 25.86], [-2.43, 2.69, 43.22], [-0.53, 5.79, 42.87], [0.41, 2.25, 42.87], [-0.95, 3.71, 42.49], [-2.94, 5.34, 42.56], [-8.89, 9.46, 42.21], [2.15, 3.03, 41.91], [2.88, 5.06, 42.1], [1.17, 6.27, 41.88], [-0.08, 7.98, 41.49], [0.66, 4.27, 41.23], [-1.8, 3.09, 40.89], [-8.9, 9.12, 40.31], [2.59, 3.05, 39.9], [1.01, 6.35, 39.74], [-7.28, 10.37, 39.46], [0.28, 2.34, 39.23], [1.05, 4.38, 39.2], [-1.78, 2.53, 38.98], [-1.02, 4.56, 38.88], [-5.01, 12.66, 38.7], [2.91, 5.17, 38.47], [-3.32, 3.78, 38.26], [-1.17, 7.01, 37.92], [1.07, 3.97, 37.23], [-1.39, 2.58, 36.88], [-5.31, 12.75, 36.68], [2.61, 5.27, 36.44], [0.95, 6.47, 36.19], [-2.91, 3.82, 36.15], [-1.15, 6.65, 35.96], [-7.33, 10.95, 35.92], [0.28, 2.88, 35.68], [-1.06, 4.66, 35.43], [-0.36, 0.93, 35.24], [1.82, 4.17, 34.89], [-2.89, 3.45, 34.2], [-0.72, 6.69, 33.85], [-0.01, 2.96, 33.65], [-1.35, 4.74, 33.4], [-5.33, 12.9, 33.16], [0.08, 0.98, 33.12], [1.83, 3.81, 32.93], [2.61, 5.79, 32.89], [0.95, 6.99, 32.64], [-7.34, 11.09, 32.4], [0.31, 5.05, 32.2], [-2.14, 3.65, 31.85], [0.1, 0.61, 31.16], [2.25, 3.85, 30.84], [0.64, 7.1, 30.62], [1.62, 1.91, 30.4], [-0.06, 3.06, 30.2], [0.7, 5.1, 30.12], [-2.13, 3.24, 29.88], [-1.36, 5.29, 29.84], [3.88, 4.19, 29.66], [2.53, 5.89, 29.4], [-3.65, 4.56, 29.16], [-8.42, 10.09, 28.83], [0.76, 4.55, 28.22], [-1.71, 3.25, 27.85], [3.6, 4.29, 27.65], [2.32, 5.91, 27.24], [0.64, 7.12, 27.09], [-3.21, 4.54, 27.18], [-8.45, 9.78, 26.93], [1.71, 2.38, 26.77], [-0.1, 3.76, 26.67], [-1.44, 5.27, 26.29], [-0.58, 1.74, 26.17], [1.37, 4.89, 25.85]], "largest_force_eV_per_A": 0.023}, "run_times": ["structure search with the learned potential PET-MAD and D3 (192 atoms): 656 s on 16 vCPUs (AMD EPYC).", "r²SCAN+rVV10 potentials and edges of a bulk crystal in our DFT code, 2 runs (2 to 12 atoms): 4 to 6 s each on 16 vCPUs (AMD EPYC).", "HSE06 band edges of a bulk crystal in our DFT code, 2 runs (2 to 12 atoms): 5 to 8 s each on 16 vCPUs (AMD EPYC).", "r²SCAN+rVV10 relaxation of a slab in our DFT code, 3 runs (48 to 192 atoms): 36 to 780 s each on 16 vCPUs (AMD EPYC).", "r²SCAN+rVV10 single point of a slab in our DFT code, 3 runs (48 to 192 atoms): 25 to 226 s each on 16 vCPUs (AMD EPYC)."]}